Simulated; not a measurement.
{"formula": "Ba5Ta2O10", "space_group": "Cmc2_1", "property": "lattice thermal conductivity", "of": {"temperature_K": 300}, "method": {"name": "harmonic phonons by finite displacements in r²SCAN", "program": "Our DFT code for the forces and phonopy 4.13 for the interpolation, with our own scripts for the force constants and sums", "known_error": "In our tests of r²SCAN, 11 of 136 crystals with a measured structure had an imaginary mode, and in 7 crystals whose lowest mode was at 20i to 73i cm⁻¹, VASP's lay within 9 cm⁻¹ of it."}, "notes": ["Wavevectors q are in the reciprocal axes of the conventional cell. After ≡ comes the shortest equivalent one.", "The values leave out spin–orbit coupling.", "The remaining notes are on the crystal's structure and ground state.", "In a wide-gap oxide of Ti, V, Nb, Ta, Mo or W, the gap in r²SCAN is typically 0 to 15% below the measured edge of absorption, by our tests."], "caution": "Some of these results are doubtful; see the notes after them.", "values": {"conductivity_W_per_m_K": null}, "structure": {"cell": {"a": 6.058, "b": 10.594, "c": 18.192}, "sites": [["Ba", "4a", 0, -0.0014, 0], ["Ba", "4a", 0, 0.0067, 0.2686], ["Ba", "4a", 0, 0.3138, 0.1122], ["Ba", "4a", 0, 0.3256, 0.8854], ["Ba", "4a", 0, 0.3442, 0.6567], ["Ta", "4a", 0, 0.3328, 0.4637], ["Ta", "4a", 0, 0.3434, 0.3033], ["O", "4a", 0, 0.0718, 0.1334], ["O", "4a", 0, 0.1941, 0.3734], ["O", "4a", 0, 0.475, 0.5259], ["O", "4a", 0, 0.4863, 0.7651], ["O", "8b", 0.2198, 0.4078, 0.3882], ["O", "8b", 0.2299, 0.2368, 0.5094], ["O", "8b", 0.2389, 0.2851, 0.2451]], "relaxed_in": "r²SCAN", "starting_structure": "a guess, made by putting other elements into another crystal's structure, and relaxing or resizing it with learned potentials"}, "ground_state": {"method": "r²SCAN", "program": "our DFT code", "energy_above_hull_meV_per_atom": 5, "magnetic_order": "none"}, "notes_on_the_results": {"notes": ["No conductivity was calculated, since the Boltzmann equation needs every phonon to be real.", "There are imaginary modes at 6 of the 6 wavevectors that were calculated. The lowest calculated mode is 75i cm⁻¹ at the zone-boundary point q = (1, 0, 0) ≡ (0, 1, 0). It has 64% of its kinetic energy on O and 34% on Ba, and moves the atoms mostly along a. O moves furthest. So the crystal would distort at 0 K, unless zero-point motion prevents it. Heat can make such a structure stable, which harmonic phonons can't show."]}, "run_times": {"this_property": ["Our DFT code, r²SCAN single point, 259 runs: from 22 s (34 atoms, 64 k-points) to 2.2 min (68 atoms, 32 k-points) on 16 vCPUs, summing to 4.8 h.", "Our DFT code, r²SCAN DFPT permittivity and Born charges with their ground state (34 atoms, 24 k-points, further k-points of its own for the field's response): 48 s on 16 vCPUs (AMD EPYC).", "phonopy, phonon spectrum and thermal properties from given force constants (34 atoms): 9 s on 4 vCPUs (AMD EPYC).", "phonopy, phonon density of states from given force constants (34 atoms): 3 s on 4 vCPUs (AMD EPYC).", "Together these used 77 vCPU-hours."]}}